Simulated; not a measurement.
{"property": "nucleation of a metal on a surface: a small cluster, flat against heaped", "metal": "Ag", "atoms": 4, "substrate": "bare β-Si₃N₄(0001)", "series": ["Ag clusters on bare β-Si₃N₄(0001), by the number of atoms", "Clusters of 4 atoms on bare β-Si₃N₄(0001), by the metal", "Clusters of 4 Ag atoms, by the substrate"], "slab": "The slab was cut from the bulk crystal, with five atomic planes. Its lowest layers are held at the bulk's places, and their cut bonds are capped with H. Its top was annealed with the learned potential PET-MAD-S 1.6, and r²SCAN+rVV10 then chose among several forms. Its cell has 123 atoms. This is the cleaved face, whose threefold Si and twofold N atoms have states in the gap. The crystal's own narrow channels run straight through the slab, to its held back. So a structure in which the slab's atoms have moved far can count some of that gain as binding.", "method": "Plane-wave PAW DFT, with a dipole correction, a 2×2 k-mesh and 0.03 eV of Gaussian smearing, from which the energies are extrapolated to none. r²SCAN+rVV10 (cutoff 510 eV) chose the structures. PBEsol (510 eV) and rev-vdW-DF2 (510 eV) relaxed those again wherever they give a value, with no wider search. All are on r²SCAN+rVV10's lattice. HSE06+D3(BJ) (510 eV) gives single points on r²SCAN+rVV10's structures. In the DFT code each final energy had a search for lower electronic states with collinear spins, which doesn't try every magnetic order. There is no spin–orbit, zero-point or thermal term, and no vibrations were calculated. The free atom is in each method's lowest state, which needn't be the real atom's.", "search": "The learned potentials PET-MAD-S v1.6.0 and PET-OMat-S v1.0.0 (with D3) and a third one relaxed 450 random, grown and altered starts, and any that split or came within 4.3 Å of its periodic image was dropped. r²SCAN+rVV10 at 450 eV on a 1×1 k-mesh shifted off Γ began to relax 19 of their low structures, and went on with 5, of which 3 had the full settings. A potential also chose some of the relaxations' steps, but every structure here ends on DFT's own forces (at most 0.06 eV/Å, or 0.08 in the other relaxed methods).", "definitions": "A cluster is heaped if an atom sits on top of others, or stands over 1.2 Å above one and clearly further from the slab, so an upright one counts. Any other is called flat, and can be tilted, puckered or even three-dimensional. Either may be a saddle. One under which a bond of the slab has parted counts apart, as reacted. Reactions, alloying and defects weren't searched for. But for their difference, the energies are of the lower of flat and heaped, and a positive binding is a gain.", "known_errors": "This method missed our own marks against measurements. In r²SCAN+rVV10, dimers' binding on metals had a median error of 47% (0.09 eV; always guessing the measured median gives 34%), too strong in 6 of 14, with the right sign in 10 of 11 changes over 0.1 eV. Lone atoms' binding, nearly all on metals, had a median error of 26% (0.53 eV; always guessing the measured median gives 15%), too strong in 21 of 26, with the right sign in 48 of 62 changes over 0.1 eV. Whether the flat cluster of six is the lower gave the observed wetting in 50 of 59 pairs, and wrongly said 'wets' in 9 and 'does not wet' in 0, while guessing that metals alone are wetted gets 50. No nitride, silica or passivated face was among these. A search of twice the effort from another seed, on 25 random pairs of this sort, ended over 0.1 eV lower for 8 of 129 structures and as much higher for 1 (by at most 1.2 eV, or 11% of that one's binding against free atoms). It found 6 forms that the first hadn't, and missed 3. With a denser mesh (and a metal one layer thicker) or a wider sheet, the binding per atom of 12 clusters of four against free atoms moved by at most 0.09 eV (2%). Heaped less flat moved by at most 0.11 eV (10% of its mean size), but for one case whose new search missed the lowest heap, by 2.0 eV.", "doubts": ["Some of these results are doubtful; see the notes after them."], "energies_eV": {"heaped less flat, for the whole cluster (positive if flat is lower)": {"r²SCAN+rVV10": 0.09, "PBEsol": -0.01, "rev-vdW-DF2": -0.05, "HSE06+D3(BJ)": 0.28}, "binding per atom, against lone adatoms": {"r²SCAN+rVV10": 0.17, "PBEsol": 0.22, "rev-vdW-DF2": 0.31, "HSE06+D3(BJ)": 0.2}, "binding of the last atom, against a lone adatom": {"r²SCAN+rVV10": 0.27, "PBEsol": 0.39, "rev-vdW-DF2": 0.43}, "energy per atom over the bulk metal": {"r²SCAN+rVV10": 0.49, "PBEsol": 0.45, "rev-vdW-DF2": 0.39}, "binding per atom, against free atoms": {"r²SCAN+rVV10": 2.68, "PBEsol": 2.64, "rev-vdW-DF2": 2.37, "HSE06+D3(BJ)": 2.48}, "binding against two clusters, of 2 and 2 atoms": {"r²SCAN+rVV10": 0.38, "PBEsol": 0.27, "rev-vdW-DF2": 0.29, "HSE06+D3(BJ)": 0.19}}, "agreement_on_the_sign": {"heaped less flat, for the whole cluster (positive if flat is lower)": "too close to tell, as a value is within 0.05 eV of zero", "binding per atom, against lone adatoms": "all 4 methods agree"}, "structures_in_r²SCAN+rVV10": {"surface_cell_ang": [[13.16, 0.0], [-6.58, 11.4]], "flat": {"shape": "planar", "raised_atoms": 0, "distances_between_neighbours_ang": [2.61, 2.71, 2.79, 3.4], "each_atom's_nearest_in_the_slab_ang": ["N 2.17, Si 2.43", "N 2.25, Si 2.57", "N 2.21", "N 2.18, Si 2.46"], "heights_over_the_clean_slab's_highest_atom_but_H_ang": [1.32, 1.27, 1.14, 1.29], "largest_move_of_a_slab_atom_but_H_ang": 0.41, "bader_charge_e": 0.69, "atoms'_Hirshfeld_moments_muB": [0.4, 0.2, 0.0, 0.3], "moment_of_the_cell_muB": 2.0, "highest_filled_and_lowest_empty_level_on_the_mesh_from_the_vacuum_eV": [-4.87, -4.41], "binding_within_the_cluster_lifted_off_and_frozen_eV": 3.95, "binding_of_that_frozen_cluster_to_the_slab_eV": 6.77, "distance_to_its_periodic_image_ang": 8.4, "atoms_from_its_middle_ang": ["Ag 2.02 1.06 0.06", "Ag -0.38 -0.35 0.02", "Ag -0.48 -2.95 -0.11", "Ag -1.16 2.25 0.03"], "nearest_slab_atoms_ang": ["N 2.43 -0.39 -1.51", "N -0.01 3.21 -1.54", "N -0.03 -4.64 -1.48", "N -1.93 -0.76 -1.56", "Si 1.62 2.86 -1.50", "Si -2.44 0.82 -1.50", "Si 1.32 -1.65 -1.41", "Si 1.58 -4.57 -1.73", "N 2.38 -3.14 -1.26", "Si -0.97 3.11 -2.94", "N -2.00 1.69 -2.95", "Si 2.89 0.46 -2.91", "N 2.19 2.06 -2.95", "N -1.99 -3.17 -2.90", "N 0.41 -1.75 -2.93", "Si -1.32 -1.57 -2.93", "Si -0.98 -4.56 -2.90"]}, "heaped": {"shape": "three-dimensional", "raised_atoms": 1, "distances_between_neighbours_ang": [2.72, 2.72, 2.72, 2.81, 2.81, 2.81], "each_atom's_nearest_in_the_slab_ang": ["N 2.15", "N 2.15", "N 2.15", "N 4.52"], "heights_over_the_clean_slab's_highest_atom_but_H_ang": [1.33, 1.33, 1.33, 3.51], "largest_move_of_a_slab_atom_but_H_ang": 0.27, "bader_charge_e": 0.52, "atoms'_Hirshfeld_moments_muB": [0.2, 0.2, 0.2, 0.0], "moment_of_the_cell_muB": 2.0, "highest_filled_and_lowest_empty_level_on_the_mesh_from_the_vacuum_eV": [-4.92, -4.14], "binding_within_the_cluster_lifted_off_and_frozen_eV": 4.16, "binding_of_that_frozen_cluster_to_the_slab_eV": 6.47, "distance_to_its_periodic_image_ang": 10.6, "atoms_from_its_middle_ang": ["Ag -0.59 -1.51 -0.55", "Ag 1.60 0.24 -0.54", "Ag -1.01 1.27 -0.54", "Ag 0.00 0.00 1.63"], "nearest_slab_atoms_ang": ["N -2.03 -1.43 -2.15", "N 2.25 -1.04 -2.15", "N -0.23 2.47 -2.15", "Si -2.61 0.13 -2.14", "Si 1.19 -2.33 -2.14", "Si 1.42 2.20 -2.14", "Si -1.52 -2.25 -3.55", "Si -1.19 2.44 -3.55", "Si 2.71 -0.19 -3.55", "N 0.22 -2.43 -3.58", "N -2.21 1.02 -3.58", "N 1.99 1.41 -3.58"]}}, "states_in_HSE06+D3(BJ)": {"flat": {"moment_of_the_cell_muB": 2.0, "highest_filled_and_lowest_empty_level_on_the_mesh_from_the_vacuum_eV": [-5.05, -4.12]}, "heaped": {"moment_of_the_cell_muB": 2.0, "highest_filled_and_lowest_empty_level_on_the_mesh_from_the_vacuum_eV": [-5.12, -3.85]}, "clean slab": {"band_edges_from_the_vacuum_on_a_3x3_mesh_through_Gamma_eV": [-6.75, -3.02]}, "D3's_part_of_heaped_less_flat_which_can_jump_with_coordination_eV": 0.26}, "lone_adatom": {"binding_against_the_free_atom_eV": {"r²SCAN+rVV10": 2.51, "PBEsol": 2.42, "rev-vdW-DF2": 2.06, "HSE06+D3(BJ)": 2.29}, "in_r²SCAN+rVV10": {"each_atom's_nearest_in_the_slab_ang": ["N 2.31, N 2.34, N 2.40"], "heights_over_the_clean_slab's_highest_atom_but_H_ang": [0.25], "largest_move_of_a_slab_atom_but_H_ang": 0.37, "bader_charge_e": 0.47, "atoms'_Hirshfeld_moments_muB": [0.1], "moment_of_the_cell_muB": 1.0, "highest_filled_and_lowest_empty_level_on_the_mesh_from_the_vacuum_eV": [-4.96, -3.75]}}, "free_atom's_unpaired_electrons": {"r²SCAN+rVV10": 1.0, "PBEsol": 1.0, "rev-vdW-DF2": 1.0, "HSE06+D3(BJ)": 1.0}, "bulk_metal_cohesive_energy_eV": {"r²SCAN+rVV10": 3.17, "PBEsol": 3.09, "rev-vdW-DF2": 2.77}, "clean_slab_in_r²SCAN+rVV10": {"band_edges_from_the_vacuum_on_a_3x3_mesh_through_Gamma_eV": [-6.19, -3.34]}, "other_runs": "Those of the lone adatom, the clean slab and the other references are in this pair's record of two atoms, and each smaller cluster's in its own.", "notes_on_the_results": {"doubts": ["The program questioned the state or energy of the heaped cluster in HSE06+D3(BJ) (unconfirmed_state)."]}, "run_times": ["relaxations with a learned potential, and not DFT, 5 runs (127 atoms): 2 to 18 s each on one shared H100.", "search for a cluster's structures on the learned potential PET-MAD-S v1.6.0 (127 atoms): 1,092 s on 8 vCPUs (AMD EPYC).", "search for a cluster's structures on the learned potential PET-OMat-S v1.0.0 (127 atoms): 708 s on 8 vCPUs (AMD EPYC).", "r²SCAN+rVV10 points of a first look at a cluster, in the DFT code, 9 runs (127 atoms): 82 to 296 s each on 8 vCPUs (AMD EPYC, AMD EPYC 9755, Intel Xeon).", "r²SCAN+rVV10 points of a first look at a cluster (first steps chosen on PET-MAD-S v1.6.0, corrected to them), in the DFT code, 7 runs (127 atoms): 131 to 289 s each on 8 vCPUs (AMD EPYC, Intel Xeon).", "r²SCAN+rVV10 points of a first look at a cluster (first steps chosen on PET-OMat-S v1.0.0, corrected to them), in the DFT code, 3 runs (127 atoms): 128 to 271 s each on 8 vCPUs (AMD EPYC, Intel Xeon).", "r²SCAN+rVV10 points that relax a cluster (first steps chosen on PET-OMat-S v1.0.0, corrected to them), in the DFT code, 3 runs (127 atoms): 132 to 857 s each on 8 vCPUs (Intel Xeon).", "r²SCAN+rVV10 points that relax a cluster (first steps chosen on PET-MAD-S v1.6.0, corrected to them), in the DFT code (127 atoms): 346 s on 8 vCPUs (Intel Xeon).", "r²SCAN+rVV10 points that relax a cluster, in the DFT code (127 atoms): 167 s on 8 vCPUs (AMD EPYC).", "r²SCAN+rVV10 points that relax a cluster, with the search for lower states (first steps chosen on PET-MAD-S v1.6.0, corrected to them), in the DFT code (127 atoms): 786 s on 16 vCPUs (Intel Xeon).", "r²SCAN+rVV10 points that relax a cluster, with the search for lower states (first steps chosen on PET-OMat-S v1.0.0, corrected to them), in the DFT code, 2 runs (127 atoms): 1,775 to 1,823 s each on 16 vCPUs (AMD EPYC 9755).", "PBEsol points that relax a cluster, with the search for lower states (first steps chosen on PET-MAD-S v1.6.0, corrected to them), in the DFT code (127 atoms): 333 s on 16 vCPUs (AMD EPYC).", "rev-vdW-DF2 points that relax a cluster, with the search for lower states (first steps chosen on PET-MAD-S v1.6.0, corrected to them), in the DFT code (127 atoms): 1,426 s on 16 vCPUs (Intel Xeon 6975P-C).", "HSE06+D3(BJ) single point of a cluster on its slab, with the search for lower states, in the DFT code, 2 runs (127 atoms): 3,220 to 3,245 s each on 32 vCPUs (Intel Xeon).", "r²SCAN+rVV10 single points of a cluster lifted off its slab, with the search for lower states, in the DFT code, 2 runs (4 atoms): 99 to 131 s each on 8 vCPUs (AMD EPYC 9755).", "PBEsol points that relax a cluster, with the search for lower states (first steps chosen on PET-OMat-S v1.0.0, corrected to them), in the DFT code (127 atoms): 795 s on 16 vCPUs (AMD EPYC 9755).", "rev-vdW-DF2 points that relax a cluster, with the search for lower states (first steps chosen on PET-OMat-S v1.0.0, corrected to them), in the DFT code (127 atoms): 1,079 s on 16 vCPUs (Intel Xeon 6975P-C)."]}